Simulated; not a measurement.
{"material": "Fm-3m TiC(100) on C2/c LuNbO₄(110)", "family": "metals on semiconductors and insulators", "design": {"substrate": "LuNbO4", "film": "TiC", "fit": 1}, "method": "One abrupt interface between two stoichiometric slabs in vacuum, at 0 K, with the film strained to the substrate. Indices are on the axes of each space group's standard setting. Each crystal was relaxed beforehand in r²SCAN+rVV10 in VASP. The learned potential PET-MAD ranked its faces and endings, and with D3 chose the arrangement, and but for magnetic metals and some other magnets set the film's thinning and inner displacements and each slab's far face, which DFT holds as they are. r²SCAN+rVV10 in our DFT code (PAW, 480 eV, dipole correction) relaxed up to 6 Å on each side of the interface, and the same atoms of each slab alone, for up to three pairs of endings. The values are those of the pair with the highest work of separation less the cost of its two cuts, which is the potential's less what the bare slabs gain in DFT. Band edges are those of the unstrained bulk crystals in HSE06, plus any spin–orbit shift from r²SCAN in VASP, lined up by the atoms' potentials in each slab's middle, and followed to the interface along any field there.", "check_against_measurements": {"summary": "The barriers were compared with published measurements on 249 pairs, whatever face was measured and with a pair's two barriers related by its measured gap, and were 0.45 eV off for electrons and 0.53 for holes (root mean square), with the largest misses on wide gaps. Their differences between two substrates under one metal beat predicting none, though for electrons only narrowly without the gaps of over 5 eV, but those between two metals on one substrate didn't: they were 0.44 eV off against 0.38, though 70% of those measured at 0.2 eV or more had the right sign. The works were compared with those of 62 pairs, mostly from liquid drops on ceramics or glass and then raised by 28% (the median by which the solid metals' calculated surface energies exceed their liquids' measured surface tensions), and were 0.76 J/m² too high on average, most of all on nitrides, SiC and diamond, and their differences were worse than predicting none (1.04 against 0.54 J/m²). The dipole is unchecked. Where two metals' barriers were calculated to differ by 0.65 eV or more, the measured difference was typically a third of that, so a ranking of metals is the calculation's, and may not hold in real contacts. The 25 electron barriers that were calculated at 0.6 eV or less, with 1.5 eV or more for holes, were 0.5 eV too low on average. About a fifth of the library was added after this comparison: most of its magnets, ordered alloys and semimetals, every crystal of over 24 atoms, and those with Pr, Nd or a noble gas. Eleven electron barriers with those metals, seven of them Cr's, were then 0.77 eV off, or 0.43 without Cr on BN, which was 2.2 eV too low. Three more were stopped unfinished.", "properties": {"electron barrier": {"bar": "missed, with an error in a change of substrate of 0.63 eV, against a bar of 0.40 and 1.31 for predicting no change", "least_change_taken_as_resolved": "0.65 eV"}, "hole barrier": {"bar": "missed, with an error in a change of substrate of 0.80 eV, against a bar of 0.40 and 1.71 for predicting no change", "least_change_taken_as_resolved": "0.8 eV"}}, "failed": {"a barrier's change between two metals on one substrate": "an error of 0.44 eV, against a bar of 0.40 and 0.38 for predicting no change", "work of separation": "an error in a change of 1.04 J/m², against a bar of 0.45 and 0.54 for predicting no change"}}, "warnings": ["The 4f electrons of Lu are held in the core, as for a trivalent atom, by pslibrary's PAW files with an added f projector that was set by agreement with VASP.", "Nothing tests how far the two crystals would react in time, or whether this interface could be grown. Other faces, endings or oxygen contents can give very different values."], "caution": "Some of these results are doubtful; see the notes after them.", "substrate": {"formula": "LuNbO4", "space_group": "C2/c", "lattice_lengths_A": [6.954, 10.71, 5.019], "face": "(110)", "cells_in_the_ending": 1, "outer_planes_before_relaxing": "LuO, O₂ at 0.6 Å, Nb at 1.3 Å, O at 1.6 Å", "on_the_relaxed_bare_face": "each element's outermost atom lies at a depth of 0.0 Å for O, 0.5 Å for Lu and 1.3 Å for Nb", "hse06_gap_eV": 5.2, "r2scan_rvv10_gap_without_spin_orbit_coupling_eV": 4.1, "spin_orbit_coupling_included": true, "bare_ionisation_energy_eV": 6.51, "bare_electron_affinity_eV": 1.31}, "film": {"formula": "TiC", "space_group": "Fm-3m", "lattice_lengths_A": [4.326, 4.326, 4.326], "face": "(100)", "cells_in_the_ending": 1, "outer_planes_before_relaxing": "TiC, TiC at 2.2 Å", "on_the_relaxed_bare_face": "each element's outermost atom lies at a depth of 0.0 Å for C and 0.1 Å for Ti", "note": "The lattice lengths are the unstrained crystal's, and the bare levels the strained film's.", "bare_work_function_eV": 4.55}, "fit": "10 cells of TiC(100) on 3 of LuNbO₄(110), with [01-3] along [1-12], in 89.5 Å² and 264 atoms; the film is strained by +0.6% and −4.9% in the plane and +1.2% along its normal", "values": {"electron_barrier_eV": 2.04, "hole_barrier_eV": 3.16, "work_of_separation_J_per_m2": 0.97, "shortest_distance_across_A": 2.12, "interface_dipole_eV": 1.2}, "standard_errors": {}, "definitions": {"electron_barrier_eV": "The substrate's conduction edge less the Fermi level.", "hole_barrier_eV": "The Fermi level less the substrate's valence edge.", "work_of_separation_J_per_m2": "The energy to part the interface into two relaxed slabs, with the film still strained.", "shortest_distance_across_A": "The shortest distance between an atom of the substrate and one of the film.", "interface_dipole_eV": "How far joining raises the film's levels against the substrate's, from where a common vacuum level puts them."}, "search": ["the learned potential PET-MAD, with D3's dispersion, relaxed 32 placings, and has a work of separation of 1.20 J/m² for this one", "LuNbO₄ ends, before relaxing and in one cell of its face, in LuO, O₂ at 0.6 Å, Nb at 1.3 Å, O at 1.6 Å", "TiC ends, before relaxing and in one cell of its face, in TiC, TiC at 2.2 Å"], "other_endings": [], "bonding": "shortest distance across 2.12 Å (Ti–O, the film's atom first); contacts within 1.17 times their covalent radii and 0.7 Å of both atoms' shortest: Ti–O 5.6 per nm² at 2.12–2.40 Å, C–Lu 3.4 per nm² at 2.54–2.85 Å, Ti–Lu 4.5 per nm² at 2.98–3.47 Å", "structure": {"cell_A": [[2.682, 5.942, 0.0], [-12.374, 5.942, 0.0], [0.0, 0.0, 44.8]], "symbols": "O Lu O O Nb O O Nb O O Lu O O Lu O O Nb O O Nb O O Lu O O Lu O O Nb O O Nb O O Lu O O Lu O O Nb O O Nb O O Lu O O Lu O O Nb O O Nb O O Lu O O Lu O O Nb O O Nb O O Lu O O Lu O O Nb O O Nb O O Lu O O Lu O O Nb O O Nb O O Lu O O Lu O O Nb O O Nb O O Lu O O Lu O O Nb O O Nb O O Lu O O Lu O O Nb O O Nb O O Lu O O Lu O O Nb O O Nb O O Lu O Ti C Ti C Ti C Ti C Ti C Ti C Ti C Ti C Ti C Ti C Ti C Ti C Ti C Ti C Ti C Ti C Ti C Ti C Ti C Ti C Ti C Ti C Ti C Ti C Ti C Ti C Ti C Ti C Ti C Ti C Ti C Ti C Ti C Ti C Ti C Ti C Ti C Ti C Ti C Ti C Ti C Ti C Ti C Ti C Ti C Ti C Ti C Ti C Ti C Ti C Ti C Ti C Ti C Ti C Ti C Ti C Ti C Ti C Ti C Ti C", "substrate_atoms": 144, "positions_from_the_learned_potential_A": [[-3.5, 5.85, 6.93], [-7.23, 10.16, 7.46], [-6.37, 8.13, 7.55], [-3.79, 8.66, 7.87], [-7.58, 6.8, 8.2], [-11.25, 5.49, 8.55], [-8.86, 4.27, 9.22], [-4.97, 8.75, 9.35], [-3.69, 6.93, 9.79], [-6.16, 7.55, 10.24], [-10.26, 5.48, 10.64], [-6.51, 3.54, 10.62], [-6.47, 9.85, 11.83], [-7.72, 7.94, 11.82], [-11.79, 5.83, 12.25], [-4.26, 6.45, 12.54], [-7.92, 4.52, 13.05], [-4.02, 9.09, 13.35], [-6.62, 8.02, 13.77], [-5.41, 6.64, 14.07], [-9.06, 4.71, 14.58], [-8.89, 11.27, 14.87], [-7.92, 9.17, 15.29], [-4.2, 7.26, 15.33], [-6.79, 7.61, 16.43], [-8.09, 5.7, 16.48], [-7.12, 3.6, 16.89], [-6.94, 10.16, 17.19], [-5.58, 8.23, 17.69], [-4.37, 6.86, 17.99], [-11.98, 5.78, 18.41], [-8.09, 10.35, 18.71], [-6.73, 8.42, 19.22], [-4.23, 9.04, 19.51], [-3.29, 6.97, 19.93], [-9.57, 5.02, 19.98], [-7.19, 5.31, 21.06], [-5.75, 9.35, 21.15], [-4.81, 7.31, 21.57], [-7.29, 7.85, 21.88], [-6.0, 6.02, 22.27], [-7.07, 10.48, 22.62], [-7.2, 3.51, 23.25], [-3.04, 8.32, 23.62], [-7.0, 6.16, 23.84], [-4.03, 7.14, 24.69], [-8.59, 4.74, 24.42], [-7.44, 8.7, 24.79], [-8.52, 5.85, 6.93], [0.13, 4.22, 7.46], [0.98, 2.19, 7.55], [-8.81, 8.66, 7.87], [-0.23, 0.86, 8.2], [-1.22, 5.49, 8.55], [1.18, 4.27, 9.22], [-9.99, 8.75, 9.35], [-8.71, 6.93, 9.79], [-11.18, 7.55, 10.24], [-0.22, 5.48, 10.64], [-8.85, 9.49, 10.62], [0.88, 3.91, 11.83], [-0.37, 1.99, 11.82], [-1.75, 5.83, 12.25], [-9.28, 6.45, 12.54], [-10.25, 10.46, 13.05], [-9.04, 9.09, 13.35], [0.74, 2.07, 13.77], [-10.43, 6.64, 14.07], [0.97, 4.71, 14.58], [-1.54, 5.33, 14.87], [-0.56, 3.23, 15.29], [-9.22, 7.26, 15.33], [0.56, 1.67, 16.43], [1.95, 5.7, 16.48], [-9.45, 9.54, 16.89], [0.41, 4.22, 17.19], [-10.6, 8.23, 17.69], [-9.39, 6.86, 17.99], [-1.95, 5.78, 18.41], [-0.74, 4.41, 18.71], [0.63, 2.48, 19.22], [-9.24, 9.03, 19.51], [-8.29, 6.93, 19.91], [0.42, 5.06, 20.03], [-9.47, 11.29, 21.07], [-10.75, 9.39, 21.15], [-9.79, 7.3, 21.55], [0.1, 1.99, 21.91], [-10.95, 5.99, 22.34], [0.35, 4.7, 22.62], [-9.7, 9.39, 23.2], [-8.45, 8.0, 23.44], [-12.16, 6.16, 23.74], [-9.59, 6.66, 24.17], [1.38, 4.77, 24.46], [0.18, 2.89, 24.76], [1.52, 5.85, 6.93], [-4.89, 4.22, 7.46], [-4.04, 2.19, 7.55], [-1.45, 2.72, 7.87], [-2.56, 6.8, 8.2], [-6.24, 5.49, 8.55], [-3.84, 4.27, 9.22], [-2.64, 2.81, 9.35], [-1.35, 0.99, 9.79], [-1.14, 7.55, 10.24], [-5.24, 5.48, 10.64], [-1.49, 3.54, 10.62], [-4.14, 3.91, 11.83], [-2.7, 7.94, 11.82], [-6.77, 5.83, 12.25], [0.76, 6.45, 12.54], [-2.9, 4.52, 13.05], [-1.69, 3.15, 13.35], [-4.28, 2.07, 13.77], [-0.39, 6.64, 14.07], [-4.05, 4.71, 14.58], [-6.56, 5.33, 14.87], [-5.58, 3.23, 15.29], [-1.86, 1.32, 15.33], [-1.77, 7.61, 16.43], [-3.07, 5.7, 16.48], [-2.1, 3.6, 16.89], [-4.61, 4.22, 17.19], [-3.25, 2.29, 17.69], [0.65, 6.86, 17.99], [-6.97, 5.78, 18.41], [-5.75, 4.41, 18.71], [-4.39, 2.48, 19.22], [-1.88, 3.1, 19.53], [-0.89, 1.0, 19.94], [-4.58, 5.03, 20.01], [-2.19, 5.4, 21.06], [-3.37, 3.48, 21.16], [-2.38, 1.42, 21.64], [-2.24, 8.01, 21.89], [-0.9, 6.02, 22.22], [-4.67, 4.75, 22.7], [-2.18, 3.56, 23.2], [-0.97, 2.13, 23.54], [-1.83, 6.33, 23.78], [0.67, 6.89, 24.62], [-3.41, 5.0, 24.42], [-4.52, 3.13, 24.81], [-1.51, 7.19, 37.76], [-1.7, 5.11, 37.87], [-1.7, 5.11, 35.64], [-1.51, 7.19, 35.67], [-1.51, 7.19, 33.48], [-1.7, 5.11, 33.49], [-1.7, 5.1, 31.3], [-1.51, 7.18, 31.3], [-1.52, 7.19, 29.12], [-1.7, 5.09, 29.12], [-1.68, 5.1, 27.09], [-1.54, 7.14, 26.96], [-6.13, 3.62, 37.76], [-3.64, 7.49, 37.87], [-3.64, 7.48, 35.64], [-6.13, 3.62, 35.67], [-6.13, 3.62, 33.48], [-3.63, 7.48, 33.49], [-3.63, 7.48, 31.3], [-6.13, 3.62, 31.31], [-6.12, 3.59, 29.15], [-3.64, 7.46, 29.11], [-3.69, 7.46, 26.89], [-6.2, 3.61, 26.97], [-3.82, 5.4, 37.76], [-4.01, 3.33, 37.87], [-4.01, 3.33, 35.64], [-3.82, 5.41, 35.67], [-3.82, 5.41, 33.48], [-4.01, 3.33, 33.49], [-4.0, 3.32, 31.3], [-3.82, 5.4, 31.3], [-3.83, 5.39, 29.13], [-4.01, 3.31, 29.1], [-4.05, 3.27, 26.93], [-3.83, 5.35, 26.86], [-7.7, 10.16, 37.76], [-7.88, 8.08, 37.87], [-7.88, 8.08, 35.64], [-7.7, 10.16, 35.67], [-7.7, 10.16, 33.48], [-7.88, 8.08, 33.49], [-7.88, 8.08, 31.31], [-7.7, 10.17, 31.31], [-7.69, 10.17, 29.17], [-7.88, 8.09, 29.12], [-7.85, 8.13, 26.86], [-7.66, 10.22, 26.98], [-8.07, 6.0, 37.76], [-5.57, 9.86, 37.87], [-5.57, 9.86, 35.64], [-8.07, 6.0, 35.67], [-8.07, 6.0, 33.48], [-5.57, 9.86, 33.49], [-5.57, 9.86, 31.33], [-8.07, 6.0, 31.31], [-8.08, 6.03, 29.16], [-5.57, 9.87, 29.19], [-5.56, 9.84, 27.2], [-8.07, 5.99, 26.86], [-5.76, 7.78, 37.76], [-5.95, 5.7, 37.87], [-5.95, 5.7, 35.64], [-5.76, 7.78, 35.67], [-5.76, 7.78, 33.48], [-5.95, 5.7, 33.49], [-5.94, 5.7, 31.31], [-5.76, 7.78, 31.32], [-5.76, 7.76, 29.16], [-5.95, 5.69, 29.11], [-5.98, 5.69, 27.03], [-5.76, 7.78, 27.02], [0.06, 0.65, 37.76], [-9.82, 10.46, 37.87], [-9.82, 10.46, 35.64], [0.05, 0.65, 35.67], [0.06, 0.65, 33.48], [-9.82, 10.46, 33.49], [-9.82, 10.46, 31.32], [0.05, 0.66, 31.3], [0.04, 0.7, 29.13], [-9.81, 10.47, 29.15], [-9.76, 10.48, 27.16], [0.07, 0.65, 26.92], [-10.01, 8.38, 37.76], [-10.19, 6.3, 37.87], [-10.19, 6.3, 35.64], [-10.01, 8.38, 35.67], [-10.01, 8.38, 33.48], [-10.19, 6.3, 33.49], [-10.2, 6.31, 31.31], [-10.01, 8.38, 31.3], [-10.0, 8.38, 29.14], [-10.19, 6.32, 29.1], [-10.18, 6.33, 26.99], [-9.98, 8.43, 26.9], [-1.88, 3.03, 37.76], [0.61, 6.89, 37.87], [0.61, 6.89, 35.64], [-1.88, 3.03, 35.67], [-1.88, 3.03, 33.48], [0.61, 6.89, 33.49], [0.61, 6.89, 31.3], [-1.88, 3.03, 31.3], [-1.89, 3.01, 29.11], [0.61, 6.89, 29.09], [0.6, 6.91, 26.82], [-1.91, 3.05, 26.89], [0.43, 4.81, 37.76], [0.24, 2.73, 37.87], [0.24, 2.73, 35.64], [0.43, 4.81, 35.67], [0.43, 4.81, 33.48], [0.24, 2.73, 33.49], [0.24, 2.74, 31.3], [0.43, 4.81, 31.3], [0.43, 4.82, 29.13], [0.24, 2.75, 29.09], [0.26, 2.74, 26.87], [0.47, 4.83, 26.87]], "relaxed_positions_A": [[-3.5, 5.85, 6.93], [-7.23, 10.16, 7.46], [-6.37, 8.13, 7.55], [-3.79, 8.66, 7.87], [-7.58, 6.8, 8.2], [-11.25, 5.49, 8.55], [-8.86, 4.27, 9.22], [-4.97, 8.75, 9.35], [-3.69, 6.93, 9.79], [-6.16, 7.55, 10.24], [-10.26, 5.48, 10.64], [-6.51, 3.54, 10.62], [-6.47, 9.85, 11.83], [-7.72, 7.94, 11.82], [-11.79, 5.83, 12.25], [-4.26, 6.45, 12.54], [-7.92, 4.52, 13.05], [-4.02, 9.09, 13.35], [-6.62, 8.02, 13.77], [-5.41, 6.64, 14.07], [-9.06, 4.71, 14.58], [-8.89, 11.27, 14.87], [-7.92, 9.17, 15.29], [-4.2, 7.26, 15.33], [-6.79, 7.61, 16.43], [-8.09, 5.7, 16.48], [-7.12, 3.6, 16.89], [-6.94, 10.16, 17.19], [-5.58, 8.23, 17.69], [-4.37, 6.86, 17.99], [-11.98, 5.78, 18.41], [-8.09, 10.35, 18.71], [-6.73, 8.42, 19.22], [-4.22, 9.03, 19.49], [-3.28, 6.97, 19.93], [-9.55, 5.02, 19.96], [-7.18, 5.3, 21.02], [-5.74, 9.34, 21.12], [-4.82, 7.32, 21.5], [-7.29, 7.87, 21.82], [-5.98, 6.01, 22.23], [-7.06, 10.46, 22.57], [-7.2, 3.53, 23.19], [-3.06, 8.3, 23.58], [-6.99, 6.17, 23.79], [-4.06, 7.08, 24.57], [-8.6, 4.74, 24.33], [-7.39, 8.75, 24.73], [-8.52, 5.85, 6.93], [0.13, 4.22, 7.46], [0.98, 2.19, 7.55], [-8.81, 8.66, 7.87], [-0.23, 0.86, 8.2], [-1.22, 5.49, 8.55], [1.18, 4.27, 9.22], [-9.99, 8.75, 9.35], [-8.71, 6.93, 9.79], [-11.18, 7.55, 10.24], [-0.22, 5.48, 10.64], [-8.85, 9.49, 10.62], [0.88, 3.91, 11.83], [-0.37, 1.99, 11.82], [-1.75, 5.83, 12.25], [-9.28, 6.45, 12.54], [-10.25, 10.46, 13.05], [-9.04, 9.09, 13.35], [0.74, 2.07, 13.77], [-10.43, 6.64, 14.07], [0.97, 4.71, 14.58], [-1.54, 5.33, 14.87], [-0.56, 3.23, 15.29], [-9.22, 7.26, 15.33], [0.56, 1.67, 16.43], [1.95, 5.7, 16.48], [-9.45, 9.54, 16.89], [0.41, 4.22, 17.19], [-10.6, 8.23, 17.69], [-9.39, 6.86, 17.99], [-1.95, 5.78, 18.41], [-0.74, 4.41, 18.71], [0.63, 2.48, 19.22], [-9.24, 9.03, 19.5], [-8.28, 6.93, 19.9], [0.44, 5.05, 20.01], [-9.47, 11.28, 21.04], [-10.75, 9.38, 21.13], [-9.81, 7.31, 21.47], [0.09, 2.0, 21.86], [-10.93, 5.99, 22.29], [0.37, 4.69, 22.6], [-9.69, 9.39, 23.15], [-8.41, 8.02, 23.4], [-12.13, 6.17, 23.7], [-9.55, 6.64, 24.07], [1.42, 4.77, 24.4], [0.2, 2.92, 24.72], [1.52, 5.85, 6.93], [-4.89, 4.22, 7.46], [-4.04, 2.19, 7.55], [-1.45, 2.72, 7.87], [-2.56, 6.8, 8.2], [-6.24, 5.49, 8.55], [-3.84, 4.27, 9.22], [-2.64, 2.81, 9.35], [-1.35, 0.99, 9.79], [-1.14, 7.55, 10.24], [-5.24, 5.48, 10.64], [-1.49, 3.54, 10.62], [-4.14, 3.91, 11.83], [-2.7, 7.94, 11.82], [-6.77, 5.83, 12.25], [0.76, 6.45, 12.54], [-2.9, 4.52, 13.05], [-1.69, 3.15, 13.35], [-4.28, 2.07, 13.77], [-0.39, 6.64, 14.07], [-4.05, 4.71, 14.58], [-6.56, 5.33, 14.87], [-5.58, 3.23, 15.29], [-1.86, 1.32, 15.33], [-1.77, 7.61, 16.43], [-3.07, 5.7, 16.48], [-2.1, 3.6, 16.89], [-4.61, 4.22, 17.19], [-3.25, 2.29, 17.69], [0.65, 6.86, 17.99], [-6.97, 5.78, 18.41], [-5.75, 4.41, 18.71], [-4.39, 2.48, 19.22], [-1.88, 3.09, 19.52], [-0.89, 1.0, 19.94], [-4.57, 5.03, 20.0], [-2.17, 5.39, 21.03], [-3.37, 3.48, 21.14], [-2.4, 1.41, 21.57], [-2.25, 8.0, 21.85], [-0.89, 6.01, 22.2], [-4.64, 4.74, 22.65], [-2.18, 3.55, 23.15], [-0.95, 2.13, 23.52], [-1.83, 6.31, 23.77], [0.7, 6.86, 24.55], [-3.42, 4.98, 24.36], [-4.54, 3.15, 24.76], [-1.51, 7.18, 37.76], [-1.69, 5.1, 37.87], [-1.7, 5.1, 35.64], [-1.51, 7.18, 35.67], [-1.51, 7.18, 33.48], [-1.69, 5.1, 33.49], [-1.69, 5.1, 31.3], [-1.51, 7.18, 31.29], [-1.51, 7.18, 29.11], [-1.69, 5.09, 29.1], [-1.69, 5.09, 27.05], [-1.53, 7.14, 26.92], [-6.13, 3.62, 37.76], [-3.63, 7.48, 37.87], [-3.63, 7.48, 35.64], [-6.13, 3.62, 35.67], [-6.13, 3.62, 33.48], [-3.63, 7.48, 33.49], [-3.63, 7.47, 31.3], [-6.13, 3.61, 31.3], [-6.11, 3.59, 29.15], [-3.63, 7.46, 29.1], [-3.69, 7.45, 26.91], [-6.2, 3.61, 26.94], [-3.82, 5.4, 37.76], [-4.01, 3.32, 37.87], [-4.01, 3.32, 35.64], [-3.82, 5.4, 35.67], [-3.82, 5.4, 33.48], [-4.0, 3.32, 33.49], [-4.0, 3.31, 31.3], [-3.82, 5.39, 31.28], [-3.82, 5.38, 29.13], [-4.01, 3.3, 29.09], [-4.05, 3.27, 26.9], [-3.83, 5.35, 26.83], [-7.7, 10.15, 37.76], [-7.88, 8.07, 37.87], [-7.88, 8.07, 35.64], [-7.7, 10.15, 35.67], [-7.7, 10.15, 33.48], [-7.88, 8.07, 33.49], [-7.88, 8.08, 31.31], [-7.7, 10.16, 31.3], [-7.69, 10.16, 29.18], [-7.88, 8.08, 29.11], [-7.84, 8.12, 26.87], [-7.67, 10.21, 26.96], [-8.07, 5.99, 37.76], [-5.57, 9.86, 37.87], [-5.57, 9.86, 35.64], [-8.07, 5.99, 35.67], [-8.07, 6.0, 33.48], [-5.57, 9.86, 33.49], [-5.57, 9.86, 31.33], [-8.07, 6.0, 31.3], [-8.08, 6.02, 29.17], [-5.57, 9.86, 29.17], [-5.56, 9.85, 27.17], [-8.06, 5.98, 26.84], [-5.76, 7.78, 37.76], [-5.94, 5.7, 37.87], [-5.94, 5.7, 35.64], [-5.76, 7.78, 35.67], [-5.76, 7.78, 33.48], [-5.94, 5.7, 33.49], [-5.94, 5.69, 31.32], [-5.76, 7.77, 31.31], [-5.76, 7.76, 29.15], [-5.95, 5.69, 29.1], [-5.98, 5.68, 27.02], [-5.76, 7.78, 26.98], [0.06, 0.65, 37.76], [-9.82, 10.45, 37.87], [-9.82, 10.45, 35.64], [0.06, 0.65, 35.67], [0.06, 0.65, 33.48], [-9.82, 10.45, 33.49], [-9.82, 10.46, 31.32], [0.06, 0.65, 31.29], [0.05, 0.69, 29.13], [-9.82, 10.46, 29.14], [-9.77, 10.48, 27.13], [0.08, 0.64, 26.88], [-10.01, 8.37, 37.76], [-10.19, 6.29, 37.87], [-10.19, 6.29, 35.64], [-10.01, 8.37, 35.67], [-10.01, 8.37, 33.48], [-10.19, 6.29, 33.49], [-10.2, 6.3, 31.31], [-10.01, 8.38, 31.3], [-10.0, 8.37, 29.13], [-10.18, 6.32, 29.1], [-10.17, 6.32, 26.98], [-9.97, 8.43, 26.86], [-1.88, 3.02, 37.76], [0.62, 6.89, 37.87], [0.62, 6.89, 35.64], [-1.88, 3.02, 35.67], [-1.88, 3.02, 33.48], [0.62, 6.89, 33.49], [0.61, 6.89, 31.29], [-1.88, 3.02, 31.29], [-1.88, 3.0, 29.1], [0.62, 6.89, 29.08], [0.61, 6.89, 26.81], [-1.91, 3.04, 26.85], [0.43, 4.81, 37.76], [0.24, 2.73, 37.87], [0.24, 2.73, 35.64], [0.43, 4.81, 35.67], [0.43, 4.81, 33.48], [0.24, 2.73, 33.49], [0.24, 2.73, 31.3], [0.43, 4.81, 31.28], [0.43, 4.81, 29.13], [0.24, 2.73, 29.09], [0.27, 2.74, 26.83], [0.47, 4.82, 26.84]], "largest_force_eV_per_A": 0.013}, "notes_on_the_results": {"known_limit": "Against measurements of liquid metals on crystals with a gap, this method's works of separation did worse than predicting no change. They are those of ideal, clean faces, and can be many times the measured ones, above all on diamond, SiC and nitrides. Where our DFT code holds a lanthanide's 4f shell in the core, it uses pslibrary's PAW files with an added f projector. That projector was set by agreement with VASP, so a repeat in VASP isn't wholly independent. "}, "run_times": ["structure search with the learned potential PET-MAD and D3 (264 atoms): 588 s on 16 vCPUs (AMD EPYC).", "r²SCAN+rVV10 potentials and edges of a bulk crystal in our DFT code (12 atoms): 8 s on 16 vCPUs (AMD EPYC).", "HSE06 band edges of a bulk crystal in our DFT code (12 atoms): 42 s on 16 vCPUs (AMD EPYC).", "r²SCAN+rVV10 relaxation of a slab in our DFT code, 3 runs (144 to 264 atoms): 1,541 to 24,690 s each on 16 vCPUs (AMD EPYC, Intel Xeon).", "r²SCAN+rVV10 single point of a slab in our DFT code (264 atoms): 1,532 s on 60 vCPUs (AMD EPYC).", "r²SCAN+rVV10 single point of a slab in our DFT code (144 atoms): 448 s on 16 vCPUs (AMD EPYC).", "r²SCAN+rVV10 relaxation of a slab in our DFT code (120 atoms): 157 s on 16 vCPUs (AMD EPYC).", "r²SCAN+rVV10 single point of a slab in our DFT code (120 atoms): 70 s on 16 vCPUs (AMD EPYC)."]}